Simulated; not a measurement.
{"material": "Fm-3m MgSe(100) on P2₁/c LaTaO₄(100)", "family": "junctions of semiconductors and insulators", "design": {"substrate": "LaTaO4", "film": "MgSe", "fit": 1}, "method": "One abrupt interface between two stoichiometric slabs in vacuum, at 0 K, with the film strained to the substrate. Indices are on the axes of each space group's standard setting. Each crystal was relaxed beforehand in r²SCAN+rVV10 in VASP. The learned potential PET-MAD ranked its faces and endings, and with D3 chose the arrangement, and but for magnetic metals and some other magnets set the film's thinning and inner displacements and each slab's far face, which DFT holds as they are. r²SCAN+rVV10 in our DFT code (PAW, 480 eV, dipole correction) relaxed up to 6 Å on each side of the interface, and the same atoms of each slab alone, for up to three pairs of endings. The values are those of the pair with the highest work of separation less the cost of its two cuts, which is the potential's less what the bare slabs gain in DFT. Band edges are those of the unstrained bulk crystals in HSE06, plus any spin–orbit shift from r²SCAN in VASP, lined up by the atoms' potentials in each slab's middle, and followed to the interface along any field there.", "check_against_measurements": {"summary": "The valence offsets were compared with published measurements on 103 pairs, whatever face was measured, and the conduction offsets on 40, many of them derived from measured gaps. They were 0.91 and 0.93 eV off (root mean square). Half of the valence offsets were within 0.38 eV, but 19 missed by over 1 eV, and the worst by 3.9 eV. Sorted afterwards, those with a face that is said to be made neutral by a partly filled plane, or with a warning of a field, did no better than predicting no change, and those with a gap of over 6 eV were about 1.2 eV off. The work and the dipole are unchecked. About a fifth of the library was added after this comparison: most of its magnets, ordered alloys and semimetals, every crystal of over 24 atoms, and those with Pr, Nd or a noble gas.", "properties": {"valence offset": {"bar": "missed, with a mean error in a change of 0.92 eV, against a bar of 0.35 and 1.76 for predicting no change", "least_change_taken_as_resolved": "0.95 eV"}, "conduction offset": {"bar": "missed, with a mean error in a change of 0.70 eV, against a bar of 0.35 and 1.42 for predicting no change", "least_change_taken_as_resolved": "0.95 eV"}}}, "known_limit": "Our DFT code often warns that a k-mesh, which is shifted off Γ, lacks the crystal's symmetry. For 107 bulk crystals with that warning, the HSE06 gaps were within 0.1 eV of VASP's. Its effect on the slabs is untested.", "warnings": ["Nothing tests how far the two crystals would react in time, or whether this interface could be grown. Other faces, endings or oxygen contents can give very different values."], "substrate": {"formula": "LaTaO4", "space_group": "P2_1/c", "lattice_lengths_A": [7.617, 5.561, 7.799], "face": "(100)", "cells_in_the_ending": 1, "outer_planes_before_relaxing": "La₂O₂, O₂ at 0.3 Å, Ta₂O₂ at 1.6 Å, O₂ at 2.5 Å", "on_the_relaxed_bare_face": "each element's outermost atom lies at a depth of 0.0 Å for O, 0.6 Å for La and 1.4 Å for Ta", "hse06_gap_eV": 5.0, "r2scan_rvv10_gap_without_spin_orbit_coupling_eV": 3.98, "spin_orbit_coupling_included": true, "bare_ionisation_energy_eV": 7.08, "bare_electron_affinity_eV": 2.08}, "film": {"formula": "MgSe", "space_group": "Fm-3m", "lattice_lengths_A": [5.451, 5.451, 5.451], "face": "(100)", "cells_in_the_ending": 1, "outer_planes_before_relaxing": "MgSe, MgSe at 2.7 Å", "on_the_relaxed_bare_face": "each element's outermost atom lies at a depth of 0.0 Å for Se and 0.2 Å for Mg", "note": "The lattice lengths are the unstrained crystal's, and the bare levels the strained film's.", "hse06_gap_eV": 2.54, "r2scan_rvv10_gap_without_spin_orbit_coupling_eV": 2.47, "spin_orbit_coupling_included": true, "bare_ionisation_energy_eV": 5.52, "bare_electron_affinity_eV": 2.98}, "fit": "6 cells of MgSe(100) on 2 of LaTaO₄(100), with [011] along [001], in 86.7 Å² and 228 atoms; the film is strained by +1.2% and −3.8% in the plane and +0.9% along its normal", "values": {"valence_offset_eV": 2.97, "conduction_offset_eV": 0.5, "work_of_separation_J_per_m2": 1.06, "shortest_distance_across_A": 2.03, "interface_dipole_eV": 1.41, "alignment": "staggered (type II), with the lower conduction edge in LaTaO₄ and the higher valence edge in MgSe"}, "standard_errors": {}, "definitions": {"valence_offset_eV": "The film's valence edge less the substrate's.", "conduction_offset_eV": "The film's conduction edge less the substrate's.", "work_of_separation_J_per_m2": "The energy to part the interface into two relaxed slabs, with the film still strained.", "shortest_distance_across_A": "The shortest distance between an atom of the substrate and one of the film.", "interface_dipole_eV": "How far joining raises the film's levels against the substrate's, from where a common vacuum level puts them."}, "search": ["the learned potential PET-MAD, with D3's dispersion, relaxed 32 placings, and has a work of separation of 1.12 J/m² for this one", "LaTaO₄ ends, before relaxing and in one cell of its face, in La₂O₂, O₂ at 0.3 Å, Ta₂O₂ at 1.6 Å, O₂ at 2.5 Å", "MgSe ends, before relaxing and in one cell of its face, in MgSe, MgSe at 2.7 Å"], "other_endings": [], "bonding": "shortest distance across 2.03 Å (Mg–O, the film's atom first); contacts within 1.17 times their covalent radii and 0.7 Å of both atoms' shortest: Mg–O 4.6 per nm² at 2.03–2.11 Å, Se–La 6.9 per nm² at 3.00–3.36 Å, Mg–La 4.6 per nm² at 3.64–3.70 Å", "structure": {"cell_A": [[0.0, 7.799, 0.0], [-11.122, 0.0, 0.0], [0.0, 0.0, 53.76]], "symbols": "O O La La O O Ta Ta O O O O O O O O Ta Ta O O La La O O O O La La O O Ta Ta O O O O O O O O Ta Ta O O La La O O O O La La O O Ta Ta O O O O O O O O Ta Ta O O La La O O O O La La O O Ta Ta O O O O O O O O Ta Ta O O La La O O O O La La O O Ta Ta O O O O O O O O Ta Ta O O La La O O O O La La O O Ta Ta O O O O O O O O Ta Ta O O La La O O Mg Se Mg Se Mg Se Mg Se Mg Se Mg Se Mg Se Mg Se Mg Se Mg Se Mg Se Mg Se Mg Se Mg Se Mg Se Mg Se Mg Se Mg Se Mg Se Mg Se Mg Se Mg Se Mg Se Mg Se Mg Se Mg Se Mg Se Mg Se Mg Se Mg Se Mg Se Mg Se Mg Se Mg Se Mg Se Mg Se Mg Se Mg Se Mg Se Mg Se Mg Se Mg Se", "substrate_atoms": 144, "positions_from_the_learned_potential_A": [[-5.52, 1.83, 7.12], [-2.82, 5.72, 7.12], [-1.46, 3.58, 7.74], [-1.32, 7.48, 7.74], [-2.72, 1.55, 7.44], [-5.62, 5.45, 7.44], [-4.25, 1.71, 8.55], [-4.09, 5.61, 8.55], [-4.59, 7.57, 8.64], [-3.75, 3.67, 8.64], [-2.33, 6.16, 9.57], [-0.45, 2.25, 9.57], [-3.22, 1.47, 10.28], [-5.12, 5.38, 10.28], [-0.92, 0.03, 11.17], [-1.86, 3.93, 11.18], [-1.29, 5.82, 11.19], [-1.49, 1.92, 11.19], [-2.73, 6.1, 12.45], [-0.06, 2.2, 12.45], [-4.05, 4.0, 12.5], [-4.29, 0.1, 12.5], [-0.09, 5.78, 12.8], [-2.69, 1.88, 12.8], [-5.47, 0.25, 14.55], [-2.87, 4.15, 14.55], [-1.51, 2.03, 14.84], [-1.27, 5.93, 14.84], [-2.84, 7.74, 14.89], [-5.51, 3.84, 14.89], [-4.26, 0.18, 16.15], [-4.08, 4.08, 16.15], [-4.64, 6.01, 16.16], [-3.7, 2.11, 16.16], [-2.31, 4.61, 17.0], [-0.47, 0.71, 17.0], [-3.25, 7.71, 17.81], [-5.09, 3.81, 17.81], [-0.92, 6.32, 18.65], [-1.86, 2.42, 18.65], [-1.3, 4.35, 18.66], [-1.48, 0.45, 18.66], [-2.73, 4.59, 19.92], [-0.06, 0.69, 19.92], [-4.05, 2.49, 19.97], [-4.29, 6.39, 19.97], [-0.09, 4.27, 20.26], [-2.69, 0.37, 20.26], [-5.47, 6.54, 22.01], [-2.87, 2.64, 22.01], [-1.51, 0.52, 22.31], [-1.27, 4.42, 22.31], [-2.84, 6.23, 22.35], [-5.51, 2.33, 22.35], [-4.25, 6.48, 23.62], [-4.09, 2.58, 23.62], [-4.63, 4.48, 23.63], [-3.72, 0.58, 23.63], [-2.28, 2.98, 24.45], [-0.41, 7.0, 24.55], [-3.16, 6.12, 25.18], [-5.18, 2.22, 25.18], [-0.89, 4.74, 26.08], [-1.7, 0.83, 26.22], [-1.32, 2.79, 26.17], [-1.49, 6.63, 26.22], [-2.87, 3.03, 27.19], [-0.06, 6.75, 27.57], [-3.99, 0.93, 27.33], [-4.35, 4.83, 27.33], [-0.14, 2.72, 27.76], [-2.77, 6.61, 27.61], [-11.08, 1.83, 7.12], [-8.38, 5.72, 7.12], [-7.02, 3.58, 7.74], [-6.89, 7.48, 7.74], [-8.28, 1.55, 7.44], [-0.06, 5.45, 7.44], [-9.81, 1.71, 8.55], [-9.65, 5.61, 8.55], [-10.15, 7.57, 8.64], [-9.31, 3.67, 8.64], [-7.9, 6.16, 9.57], [-6.01, 2.25, 9.57], [-8.78, 1.47, 10.28], [-10.68, 5.38, 10.28], [-6.49, 0.03, 11.17], [-7.42, 3.93, 11.18], [-6.85, 5.82, 11.19], [-7.05, 1.92, 11.19], [-8.29, 6.1, 12.45], [-5.62, 2.2, 12.45], [-9.61, 4.0, 12.5], [-9.85, 0.1, 12.5], [-5.65, 5.78, 12.8], [-8.25, 1.88, 12.8], [-11.03, 0.25, 14.55], [-8.43, 4.15, 14.55], [-7.07, 2.03, 14.84], [-6.83, 5.93, 14.84], [-8.4, 7.74, 14.89], [-11.07, 3.84, 14.89], [-9.82, 0.18, 16.15], [-9.64, 4.08, 16.15], [-10.2, 6.01, 16.16], [-9.26, 2.11, 16.16], [-7.87, 4.61, 17.0], [-6.03, 0.71, 17.0], [-8.81, 7.71, 17.81], [-10.65, 3.81, 17.81], [-6.48, 6.32, 18.65], [-7.42, 2.42, 18.65], [-6.86, 4.35, 18.66], [-7.04, 0.45, 18.66], [-8.29, 4.59, 19.92], [-5.62, 0.69, 19.92], [-9.61, 2.49, 19.97], [-9.85, 6.39, 19.97], [-5.65, 4.27, 20.26], [-8.25, 0.37, 20.26], [-11.03, 6.54, 22.01], [-8.43, 2.64, 22.01], [-7.07, 0.52, 22.31], [-6.83, 4.42, 22.31], [-8.4, 6.23, 22.35], [-11.07, 2.33, 22.35], [-9.83, 6.48, 23.61], [-9.63, 2.58, 23.61], [-10.19, 4.51, 23.62], [-9.27, 0.61, 23.62], [-7.93, 3.09, 24.56], [-6.06, 6.88, 24.45], [-8.85, 6.25, 25.3], [-10.61, 2.35, 25.3], [-6.64, 4.73, 26.22], [-7.45, 0.84, 26.09], [-6.85, 2.73, 26.22], [-7.02, 6.7, 26.17], [-8.28, 2.85, 27.57], [-5.47, 6.93, 27.19], [-9.71, 0.84, 27.09], [-9.75, 4.74, 27.09], [-5.57, 2.71, 27.61], [-8.2, 6.62, 27.76], [-7.88, 2.82, 46.41], [-9.73, 4.76, 46.64], [-9.73, 4.77, 43.88], [-7.88, 2.82, 43.77], [-7.88, 2.82, 41.06], [-9.73, 4.77, 41.06], [-9.73, 4.77, 38.31], [-7.88, 2.82, 38.31], [-7.88, 2.82, 35.56], [-9.73, 4.77, 35.56], [-9.74, 4.77, 32.81], [-7.88, 2.82, 32.76], [-0.46, 2.81, 29.76], [-9.75, 4.76, 30.06], [-4.17, 2.82, 46.41], [-6.03, 4.76, 46.64], [-6.02, 4.77, 43.88], [-4.17, 2.82, 43.77], [-4.17, 2.82, 41.06], [-6.02, 4.77, 41.06], [-6.02, 4.77, 38.31], [-4.17, 2.82, 38.31], [-4.17, 2.82, 35.56], [-6.02, 4.77, 35.56], [-6.09, 4.77, 32.84], [-4.17, 2.82, 32.93], [-7.83, 2.81, 29.64], [-5.99, 4.81, 30.01], [-0.47, 2.82, 46.41], [-2.32, 4.76, 46.64], [-2.32, 4.77, 43.88], [-0.46, 2.82, 43.77], [-0.46, 2.82, 41.06], [-2.32, 4.77, 41.06], [-2.32, 4.77, 38.31], [-0.46, 2.82, 38.31], [-0.46, 2.82, 35.56], [-2.32, 4.77, 35.56], [-2.25, 4.76, 32.81], [-0.45, 2.81, 32.77], [-4.24, 2.83, 30.43], [-2.38, 4.73, 30.05], [-7.88, 6.72, 46.41], [-9.73, 0.86, 46.64], [-9.73, 0.87, 43.88], [-7.88, 6.71, 43.77], [-7.88, 6.72, 41.06], [-9.73, 0.87, 41.06], [-9.73, 0.87, 38.31], [-7.88, 6.72, 38.31], [-7.88, 6.72, 35.56], [-9.73, 0.87, 35.56], [-9.73, 0.87, 32.81], [-7.89, 6.71, 32.77], [-0.52, 6.71, 29.63], [-9.71, 0.86, 30.06], [-4.17, 6.72, 46.41], [-6.03, 0.86, 46.64], [-6.02, 0.87, 43.88], [-4.17, 6.71, 43.77], [-4.17, 6.72, 41.06], [-6.02, 0.87, 41.06], [-6.02, 0.87, 38.31], [-4.17, 6.72, 38.31], [-4.17, 6.72, 35.56], [-6.02, 0.87, 35.56], [-6.09, 0.86, 32.81], [-4.17, 6.71, 32.93], [-7.88, 6.71, 29.76], [-5.97, 0.83, 30.05], [-0.47, 6.72, 46.41], [-2.32, 0.86, 46.64], [-2.32, 0.87, 43.88], [-0.46, 6.71, 43.77], [-0.46, 6.72, 41.06], [-2.32, 0.87, 41.06], [-2.32, 0.87, 38.31], [-0.46, 6.72, 38.31], [-0.46, 6.72, 35.56], [-2.32, 0.87, 35.56], [-2.25, 0.87, 32.84], [-0.46, 6.72, 32.76], [-4.11, 6.72, 30.43], [-2.36, 0.91, 30.01]], "relaxed_positions_A": [[-5.52, 1.83, 7.12], [-2.82, 5.72, 7.12], [-1.46, 3.58, 7.74], [-1.32, 7.48, 7.74], [-2.72, 1.55, 7.44], [-5.62, 5.45, 7.44], [-4.25, 1.71, 8.55], [-4.09, 5.61, 8.55], [-4.59, 7.57, 8.64], [-3.75, 3.67, 8.64], [-2.33, 6.16, 9.57], [-0.45, 2.25, 9.57], [-3.22, 1.47, 10.28], [-5.12, 5.38, 10.28], [-0.92, 0.03, 11.17], [-1.86, 3.93, 11.18], [-1.29, 5.82, 11.19], [-1.49, 1.92, 11.19], [-2.73, 6.1, 12.45], [-0.06, 2.2, 12.45], [-4.05, 4.0, 12.5], [-4.29, 0.1, 12.5], [-0.09, 5.78, 12.8], [-2.69, 1.88, 12.8], [-5.47, 0.25, 14.55], [-2.87, 4.15, 14.55], [-1.51, 2.03, 14.84], [-1.27, 5.93, 14.84], [-2.84, 7.74, 14.89], [-5.51, 3.84, 14.89], [-4.26, 0.18, 16.15], [-4.08, 4.08, 16.15], [-4.64, 6.01, 16.16], [-3.7, 2.11, 16.16], [-2.31, 4.61, 17.0], [-0.47, 0.71, 17.0], [-3.25, 7.71, 17.81], [-5.09, 3.81, 17.81], [-0.92, 6.32, 18.65], [-1.86, 2.42, 18.65], [-1.3, 4.35, 18.66], [-1.48, 0.45, 18.66], [-2.73, 4.59, 19.92], [-0.06, 0.69, 19.92], [-4.05, 2.49, 19.97], [-4.29, 6.39, 19.97], [-0.09, 4.27, 20.26], [-2.69, 0.37, 20.26], [-5.47, 6.54, 22.01], [-2.87, 2.64, 22.01], [-1.51, 0.52, 22.31], [-1.27, 4.42, 22.31], [-2.84, 6.23, 22.35], [-5.51, 2.33, 22.35], [-4.26, 6.48, 23.62], [-4.08, 2.58, 23.62], [-4.63, 4.48, 23.64], [-3.71, 0.58, 23.64], [-2.27, 2.99, 24.45], [-0.42, 7.0, 24.54], [-3.18, 6.12, 25.2], [-5.16, 2.22, 25.2], [-0.9, 4.74, 26.08], [-1.71, 0.84, 26.2], [-1.32, 2.8, 26.17], [-1.5, 6.64, 26.21], [-2.87, 3.04, 27.19], [-0.05, 6.76, 27.56], [-3.99, 0.94, 27.34], [-4.35, 4.84, 27.34], [-0.14, 2.72, 27.76], [-2.77, 6.62, 27.63], [-11.08, 1.83, 7.12], [-8.38, 5.72, 7.12], [-7.02, 3.58, 7.74], [-6.89, 7.48, 7.74], [-8.28, 1.55, 7.44], [-0.06, 5.45, 7.44], [-9.81, 1.71, 8.55], [-9.65, 5.61, 8.55], [-10.15, 7.57, 8.64], [-9.31, 3.67, 8.64], [-7.9, 6.16, 9.57], [-6.01, 2.25, 9.57], [-8.78, 1.47, 10.28], [-10.68, 5.38, 10.28], [-6.49, 0.03, 11.17], [-7.42, 3.93, 11.18], [-6.85, 5.82, 11.19], [-7.05, 1.92, 11.19], [-8.29, 6.1, 12.45], [-5.62, 2.2, 12.45], [-9.61, 4.0, 12.5], [-9.85, 0.1, 12.5], [-5.65, 5.78, 12.8], [-8.25, 1.88, 12.8], [-11.03, 0.25, 14.55], [-8.43, 4.15, 14.55], [-7.07, 2.03, 14.84], [-6.83, 5.93, 14.84], [-8.4, 7.74, 14.89], [-11.07, 3.84, 14.89], [-9.82, 0.18, 16.15], [-9.64, 4.08, 16.15], [-10.2, 6.01, 16.16], [-9.26, 2.11, 16.16], [-7.87, 4.61, 17.0], [-6.03, 0.71, 17.0], [-8.81, 7.71, 17.81], [-10.65, 3.81, 17.81], [-6.48, 6.32, 18.65], [-7.42, 2.42, 18.65], [-6.86, 4.35, 18.66], [-7.04, 0.45, 18.66], [-8.29, 4.59, 19.92], [-5.62, 0.69, 19.92], [-9.61, 2.49, 19.97], [-9.85, 6.39, 19.97], [-5.65, 4.27, 20.26], [-8.25, 0.37, 20.26], [-11.03, 6.54, 22.01], [-8.43, 2.64, 22.01], [-7.07, 0.52, 22.31], [-6.83, 4.42, 22.31], [-8.4, 6.23, 22.35], [-11.07, 2.33, 22.35], [-9.84, 6.49, 23.61], [-9.63, 2.59, 23.61], [-10.19, 4.52, 23.63], [-9.27, 0.62, 23.63], [-7.92, 3.1, 24.54], [-6.07, 6.89, 24.45], [-8.87, 6.26, 25.31], [-10.59, 2.36, 25.31], [-6.63, 4.74, 26.2], [-7.44, 0.84, 26.08], [-6.84, 2.74, 26.21], [-7.02, 6.7, 26.17], [-8.29, 2.86, 27.56], [-5.47, 6.94, 27.19], [-9.71, 0.83, 27.07], [-9.75, 4.73, 27.06], [-5.57, 2.72, 27.64], [-8.2, 6.62, 27.76], [-7.88, 2.81, 46.44], [-9.74, 4.76, 46.66], [-9.73, 4.77, 43.91], [-7.88, 2.81, 43.8], [-7.88, 2.82, 41.09], [-9.73, 4.77, 41.09], [-9.73, 4.77, 38.34], [-7.88, 2.82, 38.34], [-7.88, 2.82, 35.59], [-9.73, 4.77, 35.59], [-9.74, 4.77, 32.82], [-7.88, 2.82, 32.77], [-0.46, 2.81, 29.77], [-9.75, 4.76, 30.06], [-4.18, 2.81, 46.44], [-6.03, 4.76, 46.66], [-6.02, 4.77, 43.91], [-4.17, 2.81, 43.8], [-4.17, 2.82, 41.09], [-6.02, 4.77, 41.09], [-6.02, 4.77, 38.34], [-4.17, 2.82, 38.34], [-4.17, 2.82, 35.59], [-6.02, 4.77, 35.59], [-6.09, 4.77, 32.85], [-4.18, 2.82, 32.95], [-7.82, 2.82, 29.61], [-5.99, 4.81, 30.03], [-0.47, 2.81, 46.44], [-2.32, 4.76, 46.66], [-2.32, 4.77, 43.91], [-0.46, 2.81, 43.8], [-0.46, 2.82, 41.09], [-2.32, 4.77, 41.09], [-2.32, 4.77, 38.34], [-0.46, 2.82, 38.34], [-0.46, 2.82, 35.59], [-2.32, 4.77, 35.59], [-2.25, 4.76, 32.82], [-0.45, 2.81, 32.79], [-4.24, 2.83, 30.44], [-2.38, 4.73, 30.05], [-7.88, 6.71, 46.44], [-9.74, 0.86, 46.66], [-9.73, 0.87, 43.91], [-7.88, 6.71, 43.8], [-7.88, 6.72, 41.09], [-9.73, 0.87, 41.09], [-9.73, 0.87, 38.34], [-7.88, 6.72, 38.34], [-7.88, 6.72, 35.59], [-9.73, 0.87, 35.59], [-9.73, 0.87, 32.82], [-7.89, 6.71, 32.79], [-0.52, 6.71, 29.61], [-9.71, 0.86, 30.07], [-4.18, 6.71, 46.44], [-6.03, 0.86, 46.66], [-6.02, 0.87, 43.91], [-4.17, 6.71, 43.8], [-4.17, 6.72, 41.09], [-6.02, 0.87, 41.09], [-6.02, 0.87, 38.34], [-4.17, 6.72, 38.34], [-4.17, 6.72, 35.59], [-6.02, 0.87, 35.59], [-6.09, 0.86, 32.82], [-4.17, 6.72, 32.95], [-7.89, 6.71, 29.77], [-5.96, 0.83, 30.05], [-0.47, 6.71, 46.44], [-2.32, 0.86, 46.66], [-2.32, 0.87, 43.91], [-0.46, 6.71, 43.8], [-0.46, 6.72, 41.09], [-2.32, 0.87, 41.09], [-2.32, 0.87, 38.34], [-0.46, 6.72, 38.34], [-0.46, 6.72, 35.59], [-2.32, 0.87, 35.59], [-2.25, 0.87, 32.85], [-0.46, 6.72, 32.77], [-4.11, 6.73, 30.44], [-2.35, 0.91, 30.03]], "largest_force_eV_per_A": 0.074}, "run_times": ["structure search with the learned potential PET-MAD and D3 (228 atoms): 481 s on 16 vCPUs (AMD EPYC).", "r²SCAN+rVV10 potentials and edges of a bulk crystal in our DFT code, 2 runs (2 to 24 atoms): 5 to 8 s each on 16 vCPUs (AMD EPYC).", "HSE06 band edges of a bulk crystal in our DFT code (24 atoms): 14 s on 60 vCPUs (AMD EPYC).", "HSE06 band edges of a bulk crystal in our DFT code (2 atoms): 6 s on 16 vCPUs (AMD EPYC).", "r²SCAN+rVV10 relaxation of a slab in our DFT code, 3 runs (84 to 228 atoms): 110 to 375 s each on 16 vCPUs (Intel Xeon).", "r²SCAN+rVV10 single point of a slab in our DFT code, 3 runs (84 to 228 atoms): 77 to 651 s each on 16 vCPUs (Intel Xeon)."]}